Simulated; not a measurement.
{"property": "ideal shear strength", "host": "KTaO3", "host_structure": "cubic perovskite", "load": "shear on (0 0 1) along [1 1 0]", "series": ["Ideal strengths of cubic perovskite KTaO3", "The ideal strength of cubic perovskite crystals in shear on (0 0 1) along [1 1 0]"], "definition": "The crystal's (0 0 1) planes, whose normal is z, are sheared evenly towards [1 1 0], which is x, with its atoms and the other five stresses relaxed. The ideal strength is the first peak of the true stress against the engineering strain, along a path that keeps the cell's periodicity and the symmetry that the load leaves. It is an upper bound for a crystal with no defects, and real ones usually fail far below it.", "method": "r²SCAN, PBEsol and RPBE each relaxed the crystal and followed its own path, in VASP 6.6.1 (a patched build), in a cell of 5 atoms with 256 k-points and Gaussian smearing of 0.07 eV. All values are from plane waves to 600 eV and the PAW datasets K_sv_GW, Ta_sv_GW and O_GW_new. Stresses were corrected for the basis's Pulay stress. An optimiser of ours relaxed whatever the load's symmetry leaves free, until what was left should change the stress by about 1% or 0.02 GPa, though a point, even the peak, can be some 6% high where the crystal is about to give way. The highest point was then nudged, within that symmetry, and relaxed again more tightly. A fall of under 2% or 0.03 GPa isn't counted as a peak. The peak is the highest calculated point, so its strain can be off by half a step, and its stress can be about 2% low. HSE06 is a single point at r²SCAN's peak, on 54 k-points. Its stress is the slope of its energy along that path, with r²SCAN's change to the finer mesh added, so it only estimates its own peak. The runs had no spin, and at the highest stress a start from parallel moments found no lower state. r²SCAN's path was tested near its highest stress, and further back if it was unstable there. The test took the phonons by finite displacements (Phonopy), at the 4 wavevectors of a supercell of 20 atoms with 27 k-points, and long waves in every direction from the elastic constants under that stress. It misses instabilities at other wavevectors, and any that has healed by that strain. Wavevectors are in the conventional cell's reciprocal vectors. A long wave's stiffness isn't given where a phonon at Γ is imaginary. Gaps are those on the k-mesh. There is no spin–orbit coupling, zero-point motion or temperature.", "known_errors": "On the cases calculated so far, the main method missed its check against published measurements, most of them taken from abstracts or at second hand: a crystal's lowest limit in shear differed from the stress at an indenter's first pop-in by 38% (1.9 GPa) at the median of 22 crystals, and was the higher in 12, and the order was right in 83% of the pairs whose measurements differ by over 30%. In a sample of cases, a finer k-mesh with less smearing moved most peaks by under 1%, but several metals' by up to 7%. Where a curve pauses, the mesh can also decide whether that pause counts as the first peak, and so change the value severalfold. Single points in a second code, our DFT code, on the same structures gave most peak stresses within 2%, and all over 1 GPa within 6%. Where PBEsol's peak was estimated in the same way as HSE06's, as a test, it missed that functional's own by 1% at the median, but by over 10% in a few cases.", "peak_stress_GPa": {"r2SCAN": 39.7, "PBEsol": 37.9, "RPBE": 33.9, "HSE06": 40.4}, "agreement": "The methods span 6.5 GPa, or 17% of their mean size.", "strain_at_the_peak_percent": {"r2SCAN": 42.0, "PBEsol": 42.0, "RPBE": 38.5}, "how_the_path_ends": {"r2SCAN, PBEsol and RPBE": "The stress passes through a smooth peak."}, "earlier_instability": "In r²SCAN the path becomes unstable at about 3.8% strain and 4.11 GPa, which is 10% of its highest stress, by a soft phonon at Γ. Beyond that the crystal would leave this path. It may fail there, or turn into a less symmetric form that carries more, which wasn't followed.", "peak_stress_over_modulus_under_this_load_r2SCAN": 0.37, "unstrained_crystal": {"space_group": "Pm-3m (221)", "conventional_cell_to_which_the_indices_refer": {"r2SCAN": {"a_ang": 3.99}, "PBEsol": {"a_ang": 3.987}, "RPBE": {"a_ang": 4.055}}, "modulus_under_this_load_from_the_elastic_constants_r2SCAN_GPa": 107, "the_same_from_a_parabola_through_the_path's_first_three_points_r2SCAN_GPa": 107, "structure_r2SCAN": {"cell_ang": [[2.822, -2.822, 0.0], [2.822, 2.822, 0.0], [0.0, 0.0, 3.99]], "atoms_ang": ["K 0.000 0.000 0.000", "Ta 2.822 0.000 1.995", "O 2.822 0.000 0.000", "O 1.411 1.411 1.995", "O 1.411 -1.411 1.995"]}}, "path_r2SCAN": {"columns": ["strain_percent", "stress_GPa", "energy_meV_per_atom", "volume_change_percent", "strain_along_z_percent", "the_K–O_bond_that_stretches_most_ang", "gap_eV"], "rows": ["0.0 | 0.0 | 0.0 | 0.0 | 0.0 | 2.822 | 2.62", "1.4 | 1.5 | 0.8 | 0.0 | 0.0 | 2.836 | 2.59", "3.5 | 3.77 | 5.2 | 0.0 | 0.0 | 2.857 | 2.54", "7.0 | 7.56 | 20.9 | 0.0 | 0.0 | 2.894 | 2.43", "10.5 | 11.4 | 47.4 | -0.1 | 0.0 | 2.931 | 2.3", "14.0 | 15.3 | 84.7 | -0.1 | 0.0 | 2.97 | 2.14", "17.5 | 19.3 | 133.2 | -0.1 | 0.1 | 3.01 | 1.95", "21.0 | 23.4 | 193.4 | -0.1 | 0.3 | 3.052 | 1.73", "24.5 | 27.3 | 265.4 | -0.1 | 0.5 | 3.095 | 1.5", "28.0 | 31.1 | 349.3 | 0.0 | 1.1 | 3.141 | 1.25", "31.5 | 34.5 | 444.4 | 0.3 | 1.8 | 3.19 | 0.99", "35.0 | 37.4 | 549.3 | 0.7 | 2.9 | 3.241 | 0.74", "38.5 | 39.1 | 660.5 | 1.5 | 4.5 | 3.3 | 0.49", "42.0 | 39.7 | 774.7 | 2.6 | 6.6 | 3.364 | 0.23", "45.5 | 39.1 | 888.0 | 4.0 | 9.1 | 3.434 | 0.0", "49.0 | 37.2 | 994.1 | 5.9 | 12.0 | 3.511 | 0.13"]}, "tests_of_stability_r2SCAN": {"columns": ["strain_percent", "lowest_phonon", "stiffness_of_the_softest_long_wave_GPa"], "rows": ["3.5 | 0.66 THz at Γ | 106.0", "7.0 | 2.07i THz at Γ | –", "14.0 | 4.72i THz at Γ | –", "24.5 | 9.61i THz at Γ | –", "38.5 | 15.59i THz at Γ | –"]}, "path_PBEsol_strain_percent_and_stress_GPa": "0.0 0.0; 1.4 1.39; 3.5 3.48; 7.0 6.98; 10.5 10.5; 14.0 14.2; 17.5 17.9; 21.0 21.7; 24.5 25.4; 28.0 29.0; 31.5 32.4; 35.0 35.2; 38.5 37.1; 42.0 37.9; 45.5 37.6; 49.0 36.1", "path_RPBE_strain_percent_and_stress_GPa": "0.0 0.0; 1.4 1.36; 3.5 3.41; 7.0 6.84; 10.5 10.3; 14.0 13.8; 17.5 17.4; 21.0 21.0; 24.5 24.5; 28.0 27.8; 31.5 30.7; 35.0 32.8; 38.5 33.9; 42.0 33.7; 45.5 32.4", "at_the_highest_stress_r2SCAN": {"space_group": "C2/m (12)", "stresses_xx_yy_zz_yz_xz_xy_GPa_tension_positive": [0.02, 0.02, 0.01, 0.0, 39.7, 0.0], "bonds_in_the_cell_with_their_lengths_unstrained_and_here_ang": ["4 K–O: 2.82 to 3.36", "2 Ta–O: 2.00 to 2.29", "2 K–O: 2.82 to 2.85", "4 Ta–O: 2.00 to 1.96", "2 K–O: 2.82 to 2.69", "4 K–O: 2.82 to 2.61"], "structure": {"cell_ang": [[2.692, -2.847, 0.0], [2.692, 2.847, 0.0], [1.676, 0.0, 4.252]], "atoms_ang": ["K 0.000 0.000 0.000", "Ta 3.530 0.000 2.126", "O 2.692 0.000 0.000", "O 2.184 1.423 2.126", "O 2.184 -1.423 2.126"]}}, "gaps_there_on_HSE06's_mesh_eV": {"HSE06": 1.01, "r2SCAN": 0.2}, "run_times": ["r²SCAN relaxation of the crystal, in VASP (5 atoms): 130 s on 16 vCPUs (Intel Xeon).", "r²SCAN relaxations along the path, in VASP (5 atoms): 663 s on 16 vCPUs (AMD EPYC).", "r²SCAN single point at the peak, and a trial of moments, in VASP (5 atoms): 93 s on 16 vCPUs (Intel Xeon).", "HSE06 single point at the peak, in VASP (5 atoms): 474 s on 32 vCPUs (AMD EPYC).", "r²SCAN single point at the peak, in VASP (5 atoms): 25 s on 16 vCPUs (Intel Xeon).", "r²SCAN phonons and stiffness of the unstrained crystal, in VASP (20 atoms): 231 s on 32 vCPUs (AMD EPYC).", "r²SCAN phonons and stiffness of the strained crystal, in VASP, 5 runs (20 atoms): 686 to 1,033 s each on 32 vCPUs (AMD EPYC).", "PBEsol relaxation of the crystal, in VASP (5 atoms): 24 s on 16 vCPUs (AMD EPYC).", "PBEsol relaxations along the path, in VASP (5 atoms): 336 s on 16 vCPUs (AMD EPYC).", "RPBE relaxation of the crystal, in VASP (5 atoms): 27 s on 16 vCPUs (Intel Xeon).", "RPBE relaxations along the path, in VASP (5 atoms): 310 s on 16 vCPUs (Intel Xeon)."]}